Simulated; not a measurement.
{"formula": "PtGeAs", "space_group": "P2_1/c", "property": "effective masses", "method": {"name": "r²SCAN without spin–orbit coupling or phonons, as the bare bands' conductivity masses, averaged over each edge's carriers at 300 K", "program": "The DFT code and BoltzTraP2 26.3.1", "known_error": "Our tests don't cover masses that fail their checks, or that are from a gap under 0.1 eV."}, "notes": ["Carrier masses, by BoltzTraP2 on the DFT code's bands in r²SCAN without spin–orbit coupling, whose gap is 0.06 eV. They are averaged over the carriers in all of a band edge's valleys at 300 K, with one relaxation time. Below, k is in the reciprocal axes of the conventional cell. The figures in these notes are only a guide, and aren't given as values."], "caution": "Some of these results are doubtful; see the notes after them.", "structure": {"cell": {"a": 6.201, "b": 6.199, "c": 6.295, "beta": 115.29}, "sites": [["Pt", "4e", 0.2335, -0.0006, 0.216], ["Ge", "4e", 0.1629, 0.631, 0.3192], ["As", "4e", 0.3372, 0.1242, 0.6342]], "relaxed_in": "r²SCAN", "starting_structure": "a guess, made by putting other elements into another crystal's structure, and relaxing or resizing it with learned potentials"}, "values": {"electron_mass_mₑ": null, "hole_mass_mₑ": null}, "ground_state": {"method": "r²SCAN", "program": "dft", "energy_above_hull_meV_per_atom": 0, "magnetic_order": "none"}, "notes_on_the_results": {"notes": ["Electrons, whose edge lies at a point near k = (0.22, 0.46, 0.27): 0.25 mₑ at 16° from the normal to the bc plane, 0.31 along b and 0.35 at 16° from c, with a harmonic mean of 0.30. Their band comes within 0.02 eV of that edge at the zone-boundary point k = (0.5, 0.5, −0.5). Their density-of-states mass, with all bands and valleys, is 1.11 mₑ. At the edge's own wavevector, the next band lies 0.06 eV higher. Among the states within 0.1 eV of the edge, that vertical distance falls to zero.", "Holes, whose edge lies at the zone-boundary point k = (0.5, 0, 0): 0.096 mₑ normal to the bc plane, 0.39 along c and 0.79 along b, with a harmonic mean of 0.21. Their density-of-states mass, with all bands and valleys, is 0.43 mₑ. At the edge's own wavevector, the next band lies 0.92 eV lower. Among the states within 0.1 eV of the edge, that vertical distance falls to about 0.66 eV.", "With a gap under 0.1 eV the masses are unsure, since a slight error in the levels could close it, or change a light mass greatly.", "The remaining notes are on the crystal's structure and ground state.", "In r²SCAN, a gap as narrow as this crystal's is often half the real one, or less."]}, "run_times": {"this_property": ["r²SCAN single point with band energies, 6 runs (12 atoms, 5×5×5 k-mesh): from 8 s (bands at 49 k-points) to 18 s (bands at 320 k-points) on 16 vCPUs (AMD EPYC), summing to 82 s.", "r²SCAN single point with band energies (12 atoms, 5×5×5 k-mesh, bands at 1 k-point): 16 s on 4 vCPUs (AMD EPYC).", "BoltzTraP2, band interpolation and Boltzmann transport (12 atoms, 4 bands, 631 irreducible k-points): 38 s on 4 vCPUs (AMD EPYC).", "Together these used 25 vCPU-minutes."]}}